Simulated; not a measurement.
{"formula": "Y6ZnIn5", "space_group": "Cmmm", "property": "Bader charges", "method": {"name": "r²SCAN, with Bader's analysis of the density", "program": "our DFT code", "known_error": "In our tests on over 100 crystals, our DFT code's and VASP's mean charges of an element differed by 0.01 e in the median, and by about 0.3 e at most, in perchlorates, where our DFT code's match a calculation with all the electrons."}, "notes": ["Sites are numbered by element in the order of the structure's list, and are given only where an element's atoms differ by 0.05 e or more.", "A Bader charge is not an oxidation state: in a salt it's usually smaller, and in an alloy it also counts how the atoms share the space.", "Our own script averages the atoms' charges, and gives any maximum of the density on a bond between two like atoms of a non-metal or metalloid to those atoms.", "Electrons between the atoms, as in an electride, count as an atom's unless the density has a maximum there."], "values": {"mean_charges_e": {"Y": 1.42, "Zn": -1.19, "In": -1.46}, "charges_of_unlike_sites_e": {"In1": -1.53, "In2": -1.53, "In3": -1.37}, "mean_basin_volumes_Å3": {"Y": 18.4, "Zn": 27.6, "In": 34.4}}, "structure": {"cell": {"a": 5.265, "b": 15.799, "c": 7.448}, "sites": [["Y", "4k", 0, 0, 0.2436], ["Y", "8n", 0, 0.3365, 0.246], ["Zn", "2b", 0.5, 0, 0], ["In", "2c", 0.5, 0, 0.5], ["In", "4i", 0, 0.1659, 0], ["In", "4j", 0, 0.1682, 0.5]], "relaxed_in": "r²SCAN", "starting_structure": "a guess, made by putting other elements into a known structure and scaling its cell"}, "ground_state": {"method": "r²SCAN", "program": "our DFT code", "energy_above_hull_meV_per_atom": 28, "magnetic_order": "none"}, "run_times": {"this_property": ["Our DFT code, r²SCAN single point with Bader charges (12 atoms, 320 k-points): 15 s on 16 vCPUs (Intel Xeon)."]}}